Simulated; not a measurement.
{"material": "a (110) superlattice of perovskite SrZrO₃ and BaZrO₃, with 1 and 1 planes of cations in turn, stress-free", "wanted": "its energy against competing phases", "series": ["a (hkl) superlattice of perovskite SrZrO₃ and BaZrO₃, with 1 and 1 planes of cations in turn, stress-free: the layers' plane changes"], "method": "Plane-wave PAW DFT in VASP 6.6.1 (a patched build, r10 and r13), at 0 K and without spin, in a neutral periodic cell, Sr₄Ba₄Zr₈O₂₄. It has a cutoff of 600 eV, mostly the GW potentials, a correction for Pulay stress, and 8 k-points, moved a quarter of a step off Γ. The learned potential PET-MAD searched for distortions from 34 shaken starts, and PBEsol relaxed its lowest 3 minima and went on from the lowest. Each functional relaxed the atoms and the lattice itself, and went on downhill wherever a vibration at Γ was unstable, alone or with a strain, whose stiffness was taken from the learned potential. So only distortions with this cell's period were tried. Each other phase has its own search and relaxations, in a cell and on a k-mesh of its own. HSE06's energies are for the r²SCAN+rVV10 structures, as PBEsol's on a fine k-mesh plus the hybrid's change from it on a coarse one.", "definitions": "A formula unit is that of the undoped host, SrZrO₃, with its share of any added or missing atoms. Energies have no zero-point or thermal part, and no surfaces. A cell's framework is the bonds of the cations on Zr's sites, up to 1.3 times each one's mean length. The cell counts as its phase while it keeps most of the ideal framework's bonds, gains few others, and keeps roughly its shape, so it may be tilted, distorted, or rebuilt around a dopant. Coordinations are Hoppe's effective ones. Other compounds of these elements, which weren't tried, may lie lower.", "known_errors": ["These energies have no check against measurements for such oxides.", "No superlattice has a check against measurements.", "In four cases, finer k-meshes moved these energies by up to 1.5 meV per formula unit (6% of that difference), and HSE06's by up to 4 meV (1% of that one).", "The learned potential slightly favours polar forms. Of the first 135 cells that were searched again from another seed, two ended lower, by 1 and 4 meV per formula unit. "], "a_formula_unit_could_split_into": {"perovskite SrZrO₃": 0.5, "perovskite BaZrO₃": 0.5}, "its energy over the compounds into which it could split, in meV per formula unit": {"r²SCAN+rVV10": 61.7, "PBEsol": 50.6, "LDA": 56.6, "HSE06": 53.8, "methods_agree_on_the_sign": "yes"}, "each_phase_in_r²SCAN+rVV10": {"perovskite": {"space_group": "P4_2/nmc", "a_b_c_A": [4.151, 4.151, 4.147], "volume_per_formula_unit_A3": 71.45, "mean_bond_A_and_coordination": {"Sr": [2.757, 8.5], "Ba": [2.882, 10.6], "Zr": [2.099, 6.0]}, "framework's_bonds": {"ideal": 48, "lost": 0, "new": 0}, "largest_shift_from_an_ideal_site_A": 0.34, "HSE06_gap_eV": 4.97}, "perovskite SrZrO₃": {"space_group": "Pnma", "a_b_c_A": [4.103, 4.103, 4.095], "volume_per_formula_unit_A3": 68.93, "mean_bond_A_and_coordination": {"Sr": [2.671, 7.8], "Zr": [2.097, 6.0]}, "framework's_bonds": {"ideal": 24, "lost": 0, "new": 0}, "largest_shift_from_an_ideal_site_A": 0.45, "HSE06_gap_eV": 5.35}, "perovskite BaZrO₃": {"space_group": "I4/mcm", "a_b_c_A": [4.192, 4.197, 4.192], "volume_per_formula_unit_A3": 73.77, "mean_bond_A_and_coordination": {"Ba": [2.96, 11.9], "Zr": [2.098, 6.0]}, "framework's_bonds": {"ideal": 24, "lost": 0, "new": 0}, "largest_shift_from_an_ideal_site_A": 0.1, "HSE06_gap_eV": 4.75}}, "run_times": ["a search with the learned potential PET-MAD, 3 runs (20 to 40 atoms): 70 to 218 s each on 16 vCPUs (AMD EPYC, Intel Xeon).", "PBEsol relaxation in VASP, 4 runs (40 atoms): 362 to 524 s each on 32 vCPUs (AMD EPYC).", "PBEsol forces on displaced atoms in VASP, 4 runs (40 atoms): 1,015 to 2,517 s each on 32 vCPUs (AMD EPYC, Intel Xeon).", "r²SCAN+rVV10 relaxation in VASP (40 atoms): 1,130 s on 32 vCPUs (AMD EPYC).", "PBEsol permittivity and Born charges by perturbation theory in VASP, 2 runs (40 atoms): 1,605 to 1,926 s each on 32 vCPUs (AMD EPYC, Intel Xeon).", "r²SCAN+rVV10 forces on displaced atoms in VASP, 3 runs (40 atoms): 1,206 to 1,314 s each on 32 vCPUs (AMD EPYC).", "LDA relaxation in VASP, 2 runs (40 atoms): 581 to 648 s each on 32 vCPUs (AMD EPYC).", "LDA forces on displaced atoms in VASP, 4 runs (40 atoms): 316 to 1,008 s each on 32 vCPUs (AMD EPYC).", "r²SCAN+rVV10 relaxation under constant forces in VASP (40 atoms): 1,224 s on 32 vCPUs (AMD EPYC).", "r²SCAN+rVV10 levels on a fine mesh in VASP (40 atoms): 670 s on 32 vCPUs (Intel Xeon).", "PBEsol relaxation under constant forces in VASP (40 atoms): 728 s on 32 vCPUs (Intel Xeon).", "PBEsol levels on a fine mesh in VASP, 2 runs (40 atoms): 509 to 797 s each on 32 vCPUs (AMD EPYC, Intel Xeon).", "LDA permittivity and Born charges by perturbation theory in VASP (40 atoms): 1,123 s on 32 vCPUs (AMD EPYC).", "LDA relaxation under constant forces in VASP (40 atoms): 244 s on 32 vCPUs (AMD EPYC).", "LDA levels on a fine mesh in VASP (40 atoms): 578 s on 32 vCPUs (AMD EPYC).", "HSE06 single point in VASP, 3 runs (20 to 40 atoms): 317 to 871 s each on 32 vCPUs (AMD EPYC, Intel Xeon).", "dielectric-dependent hybrid single point in VASP (40 atoms): 803 s on 32 vCPUs (AMD EPYC).", "PBEsol relaxation in VASP, 6 runs (20 atoms): 110 to 1,376 s each on 16 vCPUs (AMD EPYC, Intel Xeon).", "PBEsol forces on displaced atoms in VASP, 3 runs (20 atoms): 511 to 1,087 s each on 16 vCPUs (AMD EPYC, Intel Xeon).", "r²SCAN+rVV10 relaxation in VASP, 3 runs (20 atoms): 866 to 1,271 s each on 16 vCPUs (AMD EPYC, Intel Xeon).", "PBEsol permittivity and Born charges by perturbation theory in VASP, 2 runs (20 atoms): 721 to 784 s each on 16 vCPUs (AMD EPYC).", "r²SCAN+rVV10 forces on displaced atoms in VASP, 4 runs (20 atoms): 717 to 1,099 s each on 16 vCPUs (AMD EPYC, Intel Xeon).", "LDA relaxation in VASP, 2 runs (20 atoms): 265 to 296 s each on 16 vCPUs (AMD EPYC).", "LDA forces on displaced atoms in VASP, 3 runs (20 atoms): 176 to 689 s each on 16 vCPUs (AMD EPYC).", "PBEsol levels on a fine mesh in VASP, 2 runs (20 atoms): 147 to 223 s each on 16 vCPUs (AMD EPYC, Intel Xeon)."]}